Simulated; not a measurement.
{"title": "Diffusion of W through Nb₂N, as an interstitial", "series": ["Guests in Nb₂N, between the sites", "W in conducting nitrides, between the sites"], "method": "Plane-wave PAW DFT in our DFT code, in a neutral periodic cell of the ideal crystal, of fixed size, at 0 K, with no zero-point energy or spin–orbit coupling. The learned potential PET-OMat-S 1.0 proposed starting structures, and gives none of the values. r²SCAN relaxed them with quicker settings: a 2×2×2 k-mesh, a smearing of 0.2 eV, coarser grids, larger cores for a host's late metals, and plane waves that fade out around 390 eV. r²SCAN's energies are single points at those structures, on a 6×6×6 mesh (interpolated from a coarser one) with that cutoff at 510 eV and a search for lower electronic and magnetic states, and are extrapolated from a smearing of 0.1 eV to none. PBEsol, RPBE and optB86b-vdW gave single points on the coarse mesh, with spin only where r²SCAN has moments and with those structures stretched to each one's own lattice, and take r²SCAN's correction for the mesh. HSE06 did likewise at r²SCAN's lattice, for r²SCAN's lowest form and highest saddle alone, though a hybrid on so coarse a mesh is unreliable in a conductor.", "search": "The potential found 36 forms and tried 121 paths between them. r²SCAN then made 42 relaxations, screened the saddles that could matter by single points, and made 24 climbing-image elastic bands, from bent starts. No saddle's vibrations were calculated. The search lets the guest push out a host atom that stays near, but adds no other defect to the ideal crystal. This is diffusion through the perfect lattice, while in a real film grain boundaries are often much faster.", "definitions": "The migration barrier is the highest saddle of the lowest path found on which the guest can travel without end, over the defect's lowest form. The highest saddle over the guest's own element is the solution energy plus the barrier. The guest comes from body-centred cubic W. A relaxation volume is by how much the defect would swell the crystal at a fixed shape (which the bulk modulus also assumes), and directions are on the conventional cell's three axes.", "known_errors": "Interstitials' barriers in compounds haven't been checked against measurements. In tests, a final mesh 1.6 times as dense moved 9 barriers by 0.01 eV on average (0.4% of their size, and 0.03 eV at most), and 21 vacancies' formation energies by 0.03 eV on average (1.4% of their size, and 0.13 eV at most). Cells of twice the size moved 14 barriers by 0.09 eV on average (3.0% of their size, and 0.39 eV at most), and 12 vacancies' formation energies by 0.07 eV on average (2.3% of their size, and 0.29 eV at most). VASP in our DFT code's place moved 7 barriers by 0.01 eV on average (0.3% of their size, and 0.02 eV at most), and 4 vacancies' formation energies by 0.01 eV on average (0.3% of their size, and 0.02 eV at most). The search can miss a lower path or form. Of 53 routes that a test searched again, twice as hard and with other potentials, 4 ended with a saddle or a resting form over 0.1 eV lower, and 2 with one that much higher, by up to 23% of the barrier. ", "doubts": ["Some of these results are doubtful; see the notes after them."], "host": {"name": "Nb₂N", "structure": "ε-Fe₂N type, a hexagonal metal with half its octahedral holes filled", "space_group": "P-31m (162)", "r²SCAN lattice constants, Å": [5.304, 5.304, 4.977], "r²SCAN bulk modulus, GPa": 270, "supercell": "108 sites, at least 11.72 Å from their images", "formation energy, eV per atom": {"r²SCAN": -1.05, "PBEsol": -1.07, "RPBE": -0.81, "optB86b-vdW": -1.05}, "r²SCAN mean Bader charges, e": {"Nb": 0.89, "N": -1.78}, "r²SCAN chemical potentials, in eV from the pure elements'": {"Nb-rich": {"Nb": 0.0, "N": -3.15}, "N-rich": {"Nb": -1.58, "N": 0.0}}}, "values": {"migration barrier, eV": {"r²SCAN": 2.26, "PBEsol": 2.13, "RPBE": 2.1, "optB86b-vdW": 2.1, "HSE06": 2.37}, "solution energy, eV": {"r²SCAN": 6.6, "PBEsol": 6.69, "RPBE": 6.46, "optB86b-vdW": 6.46}, "highest saddle over the guest's own element, eV": {"r²SCAN": 8.85, "PBEsol": 8.82, "RPBE": 8.56, "optB86b-vdW": 8.56}, "directions": "That barrier is for travel within the (0 0 1) plane or any equivalent.", "migration barrier in all three dimensions (an upper bound), eV": {"r²SCAN": 2.43, "PBEsol": 2.29, "RPBE": 2.25, "optB86b-vdW": 2.27}, "agreement": "r²SCAN, PBEsol, RPBE and optB86b-vdW put the migration barrier from 2.10 to 2.26 eV, a spread of 7% of r²SCAN's value."}, "rates": {"about": "Each is log₁₀ of a rate in s⁻¹, as ν exp(−E/kT) with that functional's energy. ν is 3.1 THz, the frequency in a sine-shaped well of the limiting hop's r²SCAN height, length and mass. That leaves out the entropy and the number of equivalent hops, which can add two or more decades, and an error of 0.1 eV is 0.75 decades at 400 °C.", "one interstitial's passages over the highest saddle": {"100 °C": {"r²SCAN": -18.0, "PBEsol": -16.2, "RPBE": -15.8, "optB86b-vdW": -15.8}, "400 °C": {"r²SCAN": -4.4, "PBEsol": -3.4, "RPBE": -3.2, "optB86b-vdW": -3.2}, "800 °C": {"r²SCAN": 1.9, "PBEsol": 2.5, "RPBE": 2.6, "optB86b-vdW": 2.7}}}, "the lowest form, in r²SCAN": {"form": "The guest lies off the sites, 1.21 Å from the nearest. Empty or shared sites: N (1.2 Å from the guest), Nb (1.5 Å from the guest). An atom of Nb (2.3 Å from the guest) lies off the sites, 2.11 Å from an atom of N. An atom of N (3.6 Å from the guest) lies off the sites, 2.14 Å from an atom of Nb.", "guest's nearest atoms' distances, Å": {"Nb": [2.26, 2.34, 2.44, 2.85, 2.89, 2.94]}, "guest's Bader charge, e": -1.07, "guest's Bader volume, Å³": 20.2, "guest's moment, μB": 0.0, "relaxation volume, Å³": 20.6, "atoms around the guest (x y z from it, Å)": "Nb 2.21 -0.37 -0.30; Nb -1.54 1.76 0.07; Nb -1.58 -1.84 -0.24; Nb 0.61 1.47 2.37; Nb 0.68 -1.59 2.32; Nb 0.65 1.41 -2.49; Nb 0.62 -1.61 -2.52; Nb -2.01 -0.10 2.33; Nb -2.00 -0.06 -2.50; N 2.52 1.47 -1.36; Nb 1.50 2.90 -0.07; N -0.27 3.07 1.21; N 2.54 -1.73 1.27; N -0.26 -3.18 -1.31"}, "the highest saddle, in r²SCAN": {"on a hop in which": "the guest moves 1.36 Å", "guest's nearest atoms' distances, Å": {"N": [2.09, 2.34], "Nb": [2.31, 2.48, 2.54, 2.67]}, "guest's Bader charge, e": -0.23, "guest's Bader volume, Å³": 17.1, "guest's moment, μB": 0.0, "relaxation volume, Å³": 19.6, "atoms around the guest (x y z from it, Å)": "N -1.07 0.78 -1.62; Nb -0.25 -2.13 -0.86; N 1.53 -0.90 -1.53; Nb -0.13 2.46 -0.28; Nb 0.81 0.76 2.29; Nb 2.56 0.73 -0.27; Nb -2.78 0.65 -0.33; Nb 0.73 0.64 -2.79; Nb -1.87 -0.92 2.12; N 1.67 2.27 0.98; N -1.13 -2.66 0.99; Nb 0.72 -2.40 2.10"}, "path": {"about": "Energies here are r²SCAN's with the quicker settings, over form A, which is the lowest with the final ones. These hops can be repeated without end, and each round advances the guest by 2.65 Å along [0 1 0] on average.", "forms": {"A": {"energy, eV": 0.0, "form": "The guest lies off the sites, 1.21 Å from the nearest. Empty or shared sites: N (1.2 Å from the guest), Nb (1.5 Å from the guest). An atom of Nb (2.3 Å from the guest) lies off the sites, 2.11 Å from an atom of N. An atom of N (3.6 Å from the guest) lies off the sites, 2.14 Å from an atom of Nb."}, "B": {"energy, eV": 1.55, "form": "The guest lies off the sites, 1.51 Å from the nearest. Empty or shared site: Nb (1.5 Å from the guest). An atom of Nb (2.3 Å from the guest) lies off the sites, 2.05 Å from an atom of N."}, "C": {"energy, eV": 2.06, "form": "The guest lies off the sites, 1.09 Å from the nearest. Empty or shared site: Nb (1.1 Å from the guest). An atom of Nb (2.2 Å from the guest) lies off the sites, 2.14 Å from an atom of N."}}, "hops": [{"from": "B", "to": "C", "in which": "the guest moves 1.36 Å", "top, eV": 2.25}, {"from": "C", "to": "B", "in which": "the guest moves 1.36 Å", "top, eV": 2.25}, {"from": "B", "to": "B", "in which": "the guest moves 1.23 Å", "top, eV": 1.86}]}, "notes_on_the_results": {"doubts": ["The search stopped with hops still untried that might give a lower path."]}, "run_times": ["r²SCAN relaxation of the perfect supercell, in our DFT code (108 atoms): 61 s on 16 vCPUs (AMD EPYC).", "r²SCAN single points at the full cutoff, on the fine mesh with a search for lower electronic states, and on the coarse mesh, in our DFT code, 5 runs (108 to 109 atoms): 634 to 785 s each on 16 vCPUs (AMD EPYC).", "single points in PBEsol, RPBE, optB86b-vdW, in our DFT code (108 atoms): 146 s on 8 vCPUs (AMD EPYC).", "relaxations of a reference crystal or molecule in each functional, in our DFT code, 8 runs (1 to 9 atoms): 7 to 87 s each on 8 vCPUs (AMD EPYC).", "a search for forms and paths with the learned potential PET-OMat-S 1.0, which only proposes structures (109 atoms): 2,126 s on 8 vCPUs (AMD EPYC).", "a stretch of the search for the lowest path, which is many r²SCAN relaxations and elastic bands, in our DFT code, 7 runs (109 atoms): 428 to 3,480 s each on 16 vCPUs (AMD EPYC, Intel Xeon).", "r²SCAN single points at the full cutoff, on the fine mesh with a search for lower electronic states, and on the coarse mesh, in our DFT code (109 atoms): 37 s on one H100.", "single points in PBEsol, RPBE, optB86b-vdW, in our DFT code (109 atoms): 28 s on one H100.", "single points in HSE06, in our DFT code (109 atoms): 53 s on one H100."]}